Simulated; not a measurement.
{"formula": "B4TeO8", "space_group": "C2/c", "property": "band gap", "method": {"name": "HSE06, without phonons or spin–orbit coupling, but for the values that name the coupling", "program": "dft"}, "notes": ["HSE06's band edges were sought on its k-mesh, at points where the ground state's bands lie at or near their edges, and where its own levels pointed to a narrower gap. So a place that symmetry doesn't fix is usually taken from those bands, and is only rough.", "The change that spin–orbit coupling makes to the gap is from HSE06 made self-consistent with it.", "Coordinates of k are in the reciprocal axes of the conventional cell."], "values": {"band_gap_eV": 5.55, "gap_type": "indirect", "valence_top_at": "zone-boundary point k = (1, 0, 0)", "conduction_bottom_at": "zone-boundary point k = (0.5, 0.5, −0.5)", "least_direct_gap_eV": 5.64, "least_direct_gap_at": "near k = (0.24, 0, 0.17)", "band_gap_with_spin_orbit_eV": 5.48, "least_direct_gap_with_spin_orbit_eV": 5.55}, "structure": {"cell": {"a": 15.735, "b": 4.236, "c": 7.444, "beta": 114.77}, "sites": [["B", "8f", 0.1409, 0.1788, 0.492], ["B", "8f", 0.1958, 0.3037, 0.1996], ["Te", "4e", 0, 0.5466, 0.25], ["O", "8f", 0.0487, 0.2698, 0.4795], ["O", "8f", 0.1315, 0.3076, 0.2986], ["O", "8f", 0.1583, 0.1475, 0.0151], ["O", "8f", 0.2158, 0.3544, 0.6646]], "relaxed_in": "r²SCAN", "starting_structure": "a guess, made by putting other elements into another crystal's structure, and relaxing or resizing it with learned potentials"}, "ground_state": {"method": "r²SCAN", "program": "dft", "energy_above_hull_meV_per_atom": 11, "band_gap_eV": 4.54, "band_gap_with_spin_orbit_eV": 4.46, "magnetic_order": "none"}, "notes_on_the_results": {"on_the_method": {"known_error": "In our tests on crystals other than halides to which it gave 4 to 6 eV, HSE06 missed 14 measured band gaps by 0.4 eV on average, nearly always too narrow, and 28 edges of absorption by as much, either way."}}, "run_times": {"this_property": ["HSE06 single point with band energies, 2 runs (26 atoms): 17 s (16 k-points, bands at 2 k-points) and 38 s (36 k-points, bands at 5 k-points) on 16 vCPUs (AMD EPYC).", "HSE06+SOC single point with band energies (26 atoms, 16 k-points, bands at 2 k-points): 2.2 min on 16 vCPUs (AMD EPYC).", "Together these used 50 vCPU-minutes."]}}